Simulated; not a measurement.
{"material": "amorphous Si₄₈Y₃₆Ta₁₆ oxynitride with 34% N", "family": "silicate, aluminate and oxynitride glasses", "design": {"Al": 0, "Mg": 0, "Sr": 0, "La": 0, "Y": 36, "Sc": 0, "Ta": 16, "Ti": 0, "nitrogen": 34}, "nominal_atomic_percent": {"Si": 18.29, "Y": 13.72, "Ta": 6.1, "O": 40.85, "N": 21.04}, "method": "One small cell of this glass, which a learned potential quenched from the melt. r²SCAN in the DFT code relaxed the atoms without spin, in a cell whose volume the potential had set, and HSE06 was run on the result. A gap lies between a cell's highest filled and lowest empty levels at Γ, so tail and defect states count. The formation energy is from the elements' crystals and O₂ and N₂ molecules, with no correction. The quench is many orders of magnitude faster than any real melt's, and the glass has no hydrogen or pores, so a deposited film may be denser or lighter. This composition may crystallise, unmix or lose nitrogen when it is really melted.", "check_against_measurements": "None of these values has been checked against measurements.", "atoms_in_the_cell": {"N": 17, "O": 32, "Si": 15, "Ta": 5, "Y": 10}, "shows_crystalline_order": false, "formation_energy_ev_per_atom": -2.504, "r2scan_gap_ev": 3.179, "hse06_gap_ev": 4.076, "relaxation": {"converged": true, "steps": 9, "energy_change_ev": -0.302, "largest_force_left_ev_per_angstrom": 0.038}, "structure_from_the_learned_potential": {"cubic_cell_side_angstrom": 10.148, "positions_angstrom": {"N": [[0.018, 2.738, 2.435], [1.467, 9.398, 8.697], [3.643, 1.833, 1.666], [2.774, 2.77, 4.781], [3.22, 0.662, 7.065], [8.937, 6.466, 5.207], [3.891, 5.206, 4.003], [2.237, 3.866, 1.072], [8.912, 9.909, 7.911], [5.834, 5.262, 2.02], [4.563, 4.984, 6.819], [8.58, 5.282, 2.701], [3.959, 7.726, 2.957], [7.482, 6.272, 0.214], [5.312, 7.385, 5.489], [6.592, 5.101, 4.807], [4.542, 2.961, 9.266]], "O": [[4.963, 2.387, 6.488], [9.38, 0.811, 5.318], [2.662, 6.828, 5.389], [6.802, 0.748, 9.57], [2.077, 1.8, 9.507], [1.504, 0.854, 3.152], [3.789, 8.669, 0.099], [7.123, 5.993, 7.343], [2.688, 3.529, 7.325], [6.524, 0.288, 5.992], [7.775, 3.515, 0.789], [0.476, 8.529, 6.3], [0.014, 4.719, 8.63], [5.609, 2.969, 3.496], [5.629, 9.769, 2.084], [1.521, 8.304, 1.114], [9.405, 9.506, 2.725], [9.067, 3.517, 4.725], [1.162, 4.638, 3.55], [8.294, 8.759, 0.02], [9.729, 7.303, 8.473], [6.048, 8.312, 8.68], [0.631, 1.567, 7.435], [0.798, 7.282, 3.359], [4.158, 0.436, 4.466], [0.966, 5.275, 6.163], [9.311, 1.127, 0.153], [8.314, 2.45, 7.097], [7.312, 7.52, 3.202], [0.293, 5.955, 0.702], [7.66, 1.305, 3.253], [2.034, 6.8, 9.138]], "Si": [[0.555, 6.093, 9.278], [3.244, 2.711, 0.21], [9.714, 4.111, 3.353], [8.317, 0.145, 9.547], [7.779, 6.145, 4.018], [5.843, 5.931, 6.2], [1.951, 0.859, 8.135], [3.652, 1.481, 5.627], [7.373, 4.972, 1.375], [5.422, 4.587, 3.508], [4.033, 6.938, 4.435], [4.301, 3.509, 7.691], [9.292, 1.155, 6.917], [2.263, 8.348, 9.81], [0.115, 8.826, 7.845]], "Ta": [[7.553, 7.288, 8.83], [2.166, 2.697, 2.813], [2.751, 4.599, 5.685], [0.617, 7.004, 5.179], [9.575, 1.003, 3.41]], "Y": [[3.202, 9.769, 2.297], [9.331, 7.64, 1.764], [2.242, 6.065, 2.064], [6.034, 9.237, 4.26], [5.587, 7.694, 1.299], [6.981, 2.299, 5.148], [9.028, 4.606, 6.68], [5.432, 0.229, 7.867], [10.094, 3.088, 0.159], [6.132, 1.766, 1.518]]}}, "structure_relaxed_by_dft": {"cubic_cell_side_angstrom": 10.148, "positions_angstrom": {"N": [[0.034, 2.736, 2.448], [1.421, 9.418, 8.718], [3.6, 1.796, 1.653], [2.794, 2.792, 4.796], [3.191, 0.673, 7.099], [8.964, 6.417, 5.199], [3.942, 5.173, 4.028], [2.243, 3.888, 1.084], [8.867, 9.861, 7.869], [5.844, 5.316, 2.002], [4.617, 4.937, 6.834], [8.573, 5.257, 2.701], [3.955, 7.697, 2.944], [7.531, 6.288, 0.236], [5.297, 7.371, 5.49], [6.616, 5.092, 4.801], [4.539, 2.902, 9.297]], "O": [[4.966, 2.344, 6.51], [9.348, 0.759, 5.298], [2.667, 6.76, 5.349], [6.812, 0.725, 9.548], [2.014, 1.835, 9.504], [1.516, 0.868, 3.197], [3.752, 8.77, 0.071], [7.138, 6.058, 7.341], [2.71, 3.548, 7.331], [6.542, 0.271, 6.013], [7.764, 3.52, 0.766], [0.518, 8.515, 6.299], [0.035, 4.731, 8.647], [5.645, 2.989, 3.426], [5.618, 9.782, 2.083], [1.515, 8.309, 1.129], [9.435, 9.6, 2.604], [9.093, 3.484, 4.727], [1.131, 4.703, 3.575], [8.354, 8.78, 0.013], [9.744, 7.295, 8.462], [6.024, 8.25, 8.863], [0.591, 1.53, 7.392], [0.791, 7.342, 3.38], [4.165, 0.448, 4.514], [0.972, 5.275, 6.195], [9.351, 1.158, 0.041], [8.292, 2.432, 7.063], [7.348, 7.541, 3.218], [0.275, 5.974, 0.71], [7.658, 1.347, 3.225], [2.045, 6.816, 9.173]], "Si": [[0.571, 6.105, 9.286], [3.206, 2.719, 0.213], [9.726, 4.114, 3.36], [8.336, 0.153, 9.515], [7.788, 6.14, 4.01], [5.862, 5.923, 6.194], [1.906, 0.88, 8.143], [3.628, 1.487, 5.659], [7.377, 4.964, 1.374], [5.453, 4.597, 3.48], [4.046, 6.895, 4.415], [4.317, 3.47, 7.721], [9.249, 1.126, 6.886], [2.238, 8.379, 9.821], [0.106, 8.816, 7.833]], "Ta": [[7.571, 7.297, 8.862], [2.181, 2.659, 2.834], [2.791, 4.601, 5.706], [0.628, 6.974, 5.181], [9.542, 1.035, 3.405]], "Y": [[3.178, 9.745, 2.328], [9.335, 7.652, 1.773], [2.225, 6.049, 2.074], [6.004, 9.216, 4.287], [5.58, 7.72, 1.259], [6.939, 2.306, 5.12], [9.055, 4.588, 6.664], [5.416, 0.208, 7.864], [10.094, 3.123, 0.181], [6.057, 1.767, 1.454]]}}, "run_times": ["a learned potential's quench at 7 K/ps in LAMMPS, 4 melts to a run, 4 runs (401 to 402 atoms): 4,578 to 5,426 s each on 4 vCPUs (AMD EPYC).", "a learned potential's quench of 6 small cells in LAMMPS (79 atoms): 362 s on 4 vCPUs (AMD EPYC).", "r²SCAN relaxation, 6 runs (79 to 81 atoms): 38 to 47 s each on 16 vCPUs (AMD EPYC).", "r²SCAN single point, 6 runs (79 to 81 atoms): 7 to 25 s each on 16 vCPUs (AMD EPYC, Intel Xeon).", "HSE06 single point, 6 runs (79 to 81 atoms): 16 to 26 s each on 16 vCPUs (AMD EPYC, Intel Xeon)."]}